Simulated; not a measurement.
{"solid": "PdF2", "about": "A crystal that was calculated as a possible film or rival in conductors' atomic layer deposition. It may be unstable, or no solid at these temperatures. It was relaxed from 2 structures of databases, of which the lowest goes on, with no shaking. No other forms were searched, so this needn't be the lowest or the usual one.", "method": "Plane-wave PAW DFT, with no Hubbard U or spin–orbit coupling. rev-vdW-DF2 made the structures, and the other functionals are single points on those. Each energy had a search for lower electronic states, and is extrapolated to no smearing. optB88-vdW is close kin to rev-vdW-DF2, so their agreement shows little, and RPBE has no dispersion, which leaves layered and molecular crystals strained or unbound. Every functional's thermal terms come from rev-vdW-DF2's harmonic phonons (by phonopy), at a fixed volume, with no electronic, magnetic or configurational entropy. Melting, sublimation and other changes of phase are ignored.", "lab_check": "This sort of solid hasn't been checked against measurements here.", "formation_in_eV_an_atom": {"from": "solid Pd and F₂ as an ideal gas at 1 bar", "static_energy": {"rev-vdW-DF2": -1.151, "r²SCAN+rVV10": -1.444, "optB88-vdW": -1.249, "RPBE": -1.008}, "agreement_on_that": "The methods agree on the sign, and range over 0.44 eV an atom, or 36% of their mean.", "enthalpy_at_298_K": {"rev-vdW-DF2": -1.143, "r²SCAN+rVV10": -1.436, "optB88-vdW": -1.241, "RPBE": -1.0}, "free_energy_at_200_°C": {"rev-vdW-DF2": -0.888, "r²SCAN+rVV10": -1.18, "optB88-vdW": -0.986, "RPBE": -0.745}, "free_energy_at_300_°C": {"rev-vdW-DF2": -0.836, "r²SCAN+rVV10": -1.128, "optB88-vdW": -0.934, "RPBE": -0.693}, "free_energy_at_400_°C": {"rev-vdW-DF2": -0.785, "r²SCAN+rVV10": -1.077, "optB88-vdW": -0.883, "RPBE": -0.642}}, "in_rev-vdW-DF2": {"space_group": "Pbca (61)", "begun_in": "Pa-3", "volume_in_Å³_an_atom": 12.71, "shortest_distances_in_Å": {"F–F": 2.818, "F–Pd": 2.156}, "structure": {"cell": {"a_Å": 5.32, "b_Å": 5.254, "c_Å": 5.456, "alpha": 90.0, "beta": 90.0, "gamma": 90.0}, "fractional_positions": "Pd 0.0000 0.0000 0.0000; Pd 0.0000 0.5000 0.5000; Pd 0.5000 0.0000 0.5000; Pd 0.5000 0.5000 0.0000; F 0.6526 0.6523 0.6647; F 0.3474 0.1523 0.8353; F 0.8474 0.3477 0.1647; F 0.1526 0.8477 0.3353; F 0.8474 0.1523 0.6647; F 0.1526 0.6523 0.8353; F 0.6526 0.8477 0.1647; F 0.3474 0.3477 0.3353"}, "other_forms": [{"space_group": "P4_2/mnm (136)", "higher_by_eV_an_atom": 0.005}], "phonons": {"atoms_in_the_supercell": 48, "highest_in_cm⁻¹_with_no_LO–TO_splitting": 375, "zero_point_energy_in_eV_an_atom": 0.042, "entropy_at_298_K_in_J/K_a_mole_of_formula_units": 81.2}}, "Kohn–Sham_gap_in_eV_on_the_k-mesh,_which_can_miss_the_band_edges_or_a_crossing": {"rev-vdW-DF2": 0.09, "r²SCAN+rVV10": 1.33, "optB88-vdW": 0.17, "RPBE": 0.29}, "moments_in_μB": {"rev-vdW-DF2": {"largest_on_an_atom": 1.15, "net_a_formula_unit": 0.0}, "r²SCAN+rVV10": {"largest_on_an_atom": 1.46, "net_a_formula_unit": 0.0}, "optB88-vdW": {"largest_on_an_atom": 1.19, "net_a_formula_unit": 0.0}, "RPBE": {"largest_on_an_atom": 1.23, "net_a_formula_unit": 0.0}}, "doubts": ["All four functionals make solid Pd a weak ferromagnet, which the real metal isn't. The energies of formation count from that state.", "Only collinear magnetic orders that fit this cell were searched. Without a U these functionals describe such a salt's open d shells poorly."], "run_times": ["rev-vdW-DF2 relaxation of a crystal, 4 runs (6 to 12 atoms): 5 to 16 s each on 16 vCPUs (AMD EPYC).", "rev-vdW-DF2 single point, with a search for lower electronic states, 4 runs (6 to 12 atoms): 18 to 50 s each on 16 vCPUs (AMD EPYC, Intel Xeon).", "r²SCAN+rVV10 single point, with a search for lower electronic states (12 atoms): 36 s on 16 vCPUs (Intel Xeon).", "optB88-vdW single point, with a search for lower electronic states (12 atoms): 42 s on 16 vCPUs (Intel Xeon).", "RPBE single point, with a search for lower electronic states (12 atoms): 74 s on 16 vCPUs (Intel Xeon).", "rev-vdW-DF2 forces for phonopy's finite displacements, in the DFT code (48 atoms): 279 s on 16 vCPUs (Intel Xeon)."]}